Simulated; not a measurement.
{"formula": "SrCuF5", "space_group": "C2/c", "property": "band gap", "method": {"name": "HSE06, without phonons or spin–orbit coupling", "program": "dft", "known_error": "In our tests on 44 magnetic insulators of 3d metals, HSE06 missed the measured gap, mostly an edge of absorption, by 0.7 eV on average, and was usually too wide."}, "notes": ["Excitations within a partly filled d shell can absorb light far below this gap.", "Coordinates of k are in the reciprocal axes of the conventional cell.", "The remaining notes are on the crystal's structure and ground state.", "r²SCAN can choose the wrong magnetic order, or give one to a crystal that really has none."], "values": {"band_gap_eV": 3.48, "gap_type": "indirect", "valence_top_at": "zone-boundary point k = (0.5, 0.5, −0.5)", "conduction_bottom_at": "zone-boundary point k = (0, 0, 0.5)", "least_direct_gap_eV": 3.53, "least_direct_gap_at": "zone-boundary point k = (0, 0, 0.5)"}, "structure": {"cell": {"a": 9.237, "b": 6.625, "c": 7.688, "beta": 114.74}, "sites": [["Sr", "4e", 0, 0.4523, 0.25], ["Cu", "4a", 0, 0, 0], ["F", "4e", 0, 0.0559, 0.25], ["F", "8f", 0.0187, 0.2809, 0.9769], ["F", "8f", 0.2184, 0.028, 0.6126]], "relaxed_in": "r²SCAN", "starting_structure": "a guess, made by putting other elements into another crystal's structure, and relaxing or resizing it with learned potentials"}, "ground_state": {"method": "r²SCAN", "program": "dft", "energy_above_hull_meV_per_atom": 12, "band_gap_eV": 1.31, "magnetic_order": "antiferromagnetic"}, "run_times": {"this_property": ["HSE06 single point with band energies (14 atoms, 45 k-points, bands at 9 k-points, spin-polarised): 53 s on 16 vCPUs (AMD EPYC)."]}}